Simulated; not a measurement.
{"film": "amorphous In–Ga–Zn oxide (In:Ga:Zn = 1:1:4)", "defect": "an added H₂ molecule", "series": "H₂ molecules in amorphous In–Ga–Zn oxide (In:Ga:Zn = 1:1:4), from site to site", "method": "Plane-wave PAW DFT in our DFT code, at the one k-point (¼, ¼, ¼) and at the film's own fixed lattice. r²SCAN found the structures, with the middle of a smooth cutoff at 330 eV in the searches and then at 540 eV. HSE06, DD-PBE0 and HISS are single points at those structures, at 510 eV. DD-PBE0 has 1/ε∞ = 0.272 of exact exchange, by the film's calculated ε∞, and HISS is a double range-separated hybrid. An even number of electrons was relaxed without spin, and then tested for a lower magnetic state in r²SCAN, but in the hybrids only at saddles with a narrow gap. \"HSE06, relaxed\" is no single point, but has each structure converged again in HSE06. At each charge DFT relaxed starting structures about the site, and for a full shell that stayed there a learned potential proposed more. The lowest form at the site was taken, which needn't be the lowest in the cell. Where hops were searched, it then settled, step by step, into any lower minimum that it reaches with its electrons kept, either over less than 0.2 eV or, if that minimum is no hop away, by a way no higher than its lowest hop. Values are for the settled form unless they say otherwise. Only intact H₂ was searched, and a split pair may lie lower. Its turning is treated as a harmonic vibration, which is crude in a wide void. A hop moves an O or H by over 1.5 Å to another site, or changes what an H is bonded to. It keeps any trapped electrons at every minimum and saddle on its way, and in r²SCAN has a barrier back of at least 0.15 eV. Its barrier is r²SCAN's highest saddle over the start, with no zero-point energy or correction for images. Where it has several, those within 0.1 eV of that one were tested too, and some lower ones, as where its prefactor is large. Its rate adds the waiting time over any of them that lengthens the wait by a quarter or more in some method. An untested one may still be the slowest. A rate is along that one way, and counts no time in any minimum but the start. A hop's end may fall further. A single hop may be undone, so these aren't the activation energies of diffusion. Climbing-image nudged elastic bands (NEBs) ran towards the likeliest neighbouring minima. A saddle was sought at each hump, and any that converged was relaxed down both sides, until saddles, or NEBs with no hump, joined the two ends, or a few rounds had run. The lowest hops found are given, with each sort of end in turn. Rates are from harmonic transition-state theory with quantum modes and no thermal expansion, times Skodje and Truhlar's tunnelling factor for a parabolic barrier. A prefactor is one saddle's rate divided by exp(−barrier/kT), so it includes the zero-point energy, which the barrier leaves out. Every method's rate has r²SCAN's prefactor, in which any other mode within 15 cm⁻¹ of zero counts as 15. The modes are the whole cell's, at the lower cutoff. Structures and charges are r²SCAN's. In, Ga and Zn count as bonded to O within 2.65, 2.35 and 2.5 Å, and to H within 2.45, 2.2 and 2.25. A bond to O is broken or made if it passes that by 0.15 Å on both sides. Coordinates are in Å from the O, the vacant site, the H or the middle of two H.", "film's_making": "The film is modelled by 6 cubic, periodic and stoichiometric cells of 156 atoms, with no surface and no hydrogen of their own. A learned potential cooled each from a melt, at 10 K/ps from 1,900 to 700 K, at no pressure. 2 more of this film's cells were dropped for beginning to crystallise. r²SCAN relaxed the cells to zero pressure, though a cube keeps a shear stress of about 1 GPa, and aged them: it put a vacancy (neutral, and +2) or a proton at each O, or a hydride beside each metal atom, relaxed, undid that and relaxed again, and kept any form that was over 0.04 eV lower with no O–O or metal–metal bond. A wider search can still find lower ones. A sputtered or ALD film isn't made so, and its structure may differ.", "known_errors": "At 34 sites r²SCAN's search was repeated with twice the effort and another seed. Of their 50 lowest barriers, 37 stayed within 0.05 eV. The rest moved by a median of 24%, and three several-fold, mostly as the defect began in another form. At the full cutoff and with opposite finite differences, 12 hops' r²SCAN prefactors moved by 0.08 of a decade (root mean square; 20%), but the harmonic approximation itself wasn't tested. Converged again in cells eight times as large, in r²SCAN at the lower cutoff, 61 barriers moved by 0.10 eV (root mean square; 12% of their mean), and most where the defect rearranges the film widely. Nine more had saddles whose filled level lay over r²SCAN's conduction edge or within 0.3 eV of it, and at least four of those ionised. Even with their electrons kept at the defect, the nine fell by 25% on average (17% in HSE06 at those structures), and two by over 75%. At the same structures, 31 r²SCAN barriers differed in VASP by 0.05 eV (root mean square; 6%). Against the RPA at the same structures, 36 barriers of defects with H were on average 12% lower in r²SCAN, and 7 to 8% in HSE06 and DD-PBE0, while HISS's scattered by 12%. For 24 of bare vacancies, the root mean square difference was 5% in HSE06 and DD-PBE0, 10% in r²SCAN and 14% in HISS.", "lab_check": "We found no measured barrier or rate that is known to be this defect's, so these values are unchecked. Models of films' anneals and transistors' drift that were built on like calculations have missed their tests against measurements.", "cell": {"atoms": "In12 Ga12 Zn48 O84", "side_Å": 12.52, "film's_density_g/cm³": 5.7}, "site": "cell 4, site 113, an O that was chosen beside its cell's widest void", "charges": [{"charge": "0", "start": {"hydrogen_is": "H₂", "hydrogen": [{"nearest_O_Å": 2.472, "its_metals": "Zn at 2.14 Å (4 O)", "other_H_Å": 0.755, "Bader_charge_e": -0.12}, {"nearest_O_Å": 2.132, "other_H_Å": 0.755, "Bader_charge_e": 0.11}]}, "search": "99 relaxations at neighbouring places, 51 NEBs and 60 saddles", "hops": [{"hop": "from H₂ to one H on metal and a hydroxyl", "saddles_on_the_way": 2, "H_moves_Å": [0.41, 1.05], "film's_change": {"furthest_move": "Zn by 0.94 Å", "move_over_0.5_Å": "3 Zn", "bonds_broken": "3 Zn–O", "bonds_made": "2 Zn–O"}, "saddle": {"its_unstable_mode_moves_most": "H", "hydrogen": [{"nearest_O_Å": 2.298, "its_metals": "Zn at 1.83 Å (3 O), Zn at 2.20 Å (4 O)", "other_H_Å": 0.905, "Bader_charge_e": -0.37}, {"nearest_O_Å": 1.393, "next_O_Å": 2.6, "between_those_O_Å": 3.06, "nearest_O's_metals": "Ga at 1.87 Å (4 O), Ga at 1.94 Å (4 O), In at 2.32 Å (6 O)", "other_H_Å": 0.905, "Bader_charge_e": 0.37}], "atoms_within_3.5_Å_of_the_moving_H_xyz": "H 0.00 0.00 0.00; H -0.02 0.49 0.76; O 0.06 -0.75 -1.17; Zn -1.06 1.99 0.80; O -2.30 1.09 -0.53; Ga 1.31 0.02 -2.33; O 2.13 -0.97 1.50; Ga 0.69 -2.57 -0.93; Zn 1.37 0.58 2.47; In -2.00 -0.48 -2.20; O -0.15 -3.08 0.63; O -2.59 -1.72 -0.57; Ga -3.12 -0.25 0.50; O 2.94 0.00 -1.55; Zn -1.16 -2.37 2.08; O 2.47 1.83 1.41", "imaginary_wavenumber_cm⁻¹": 411}, "end": {"hydrogen_is": "one H on metal and a hydroxyl", "hydrogen": [{"nearest_O_Å": 2.592, "its_metals": "Zn at 1.65 Å (3 O), Zn at 1.79 Å (4 O)", "other_H_Å": 1.608, "Bader_charge_e": -0.46}, {"nearest_O_Å": 0.988, "next_O_Å": 2.72, "between_those_O_Å": 3.08, "nearest_O's_metals": "Ga at 1.92 Å (4 O), Ga at 1.99 Å (4 O), In at 2.47 Å (6 O)", "other_H_Å": 1.608, "Bader_charge_e": 0.6}]}, "end_over_the_start_eV": {"r²SCAN": -0.21, "HSE06": -0.25, "DD-PBE0": -0.25, "HISS": -0.23, "HSE06, relaxed": -0.26}, "barrier_eV": {"r²SCAN": 0.24, "HSE06": 0.28, "DD-PBE0": 0.3, "HISS": 0.39, "HSE06, relaxed": 0.28}, "barrier's_range_across_methods": {"eV": 0.15, "percent_of_their_mean": 49}, "zero-point_change_eV": -0.04, "rates": {"100 °C": {"prefactor_THz": 6.5, "log10_of_the_rate_per_second": {"r²SCAN": 9.5, "HSE06": 9.0, "DD-PBE0": 8.7, "HISS": 7.6, "HSE06, relaxed": 9.0}, "range_in_decades": 2.0, "H's_rate_over_D's": 1.9}, "250 °C": {"prefactor_THz": 3.7, "log10_of_the_rate_per_second": {"r²SCAN": 10.2, "HSE06": 9.9, "DD-PBE0": 9.7, "HISS": 8.8, "HSE06, relaxed": 9.8}, "range_in_decades": 1.4, "H's_rate_over_D's": 1.8}, "400 °C": {"prefactor_THz": 2.6, "log10_of_the_rate_per_second": {"r²SCAN": 10.6, "HSE06": 10.3, "DD-PBE0": 10.1, "HISS": 9.5, "HSE06, relaxed": 10.3}, "range_in_decades": 1.1, "H's_rate_over_D's": 1.7}}}, {"hop": "from H₂ to one H on metal and a hydroxyl", "saddles_on_the_way": 1, "H_moves_Å": [0.57, 1.41], "film's_change": {"furthest_move": "Zn by 0.97 Å", "move_over_0.5_Å": "1 Zn", "bonds_broken": "1 Zn–O"}, "saddle": {"its_unstable_mode_moves_most": "H", "hydrogen": [{"nearest_O_Å": 2.241, "its_metals": "Zn at 1.76 Å (4 O)", "other_H_Å": 0.944, "Bader_charge_e": -0.38}, {"nearest_O_Å": 1.311, "next_O_Å": 2.44, "between_those_O_Å": 2.87, "nearest_O's_metals": "Ga at 1.86 Å (4 O), Zn at 2.03 Å (4 O), In at 2.39 Å (6 O)", "its_metals": "Zn at 2.22 Å (4 O)", "other_H_Å": 0.944, "Bader_charge_e": 0.38}], "atoms_within_3.5_Å_of_the_moving_H_xyz": "H 0.00 0.00 0.00; H 0.71 -0.06 0.62; O -1.12 0.26 -0.64; Zn -0.94 1.97 0.44; O 0.88 -1.49 -1.72; Ga -2.26 -0.98 0.15; Zn 1.99 -0.03 1.83; In -1.09 -1.18 -2.55; O 0.75 2.98 0.22; O -1.80 -1.76 1.78; O -1.67 1.49 2.13; O -1.76 -2.44 -0.95; O 0.61 -0.21 3.31; Zn -0.31 -3.01 1.64", "imaginary_wavenumber_cm⁻¹": 646}, "end": {"hydrogen_is": "one H on metal and a hydroxyl", "hydrogen": [{"nearest_O_Å": 2.511, "its_metals": "Zn at 1.65 Å (3 O), Zn at 1.66 Å (4 O)", "other_H_Å": 2.002, "Bader_charge_e": -0.43}, {"nearest_O_Å": 0.988, "next_O_Å": 1.79, "between_those_O_Å": 2.67, "nearest_O's_metals": "Ga at 1.89 Å (4 O), Zn at 2.18 Å (3 O), In at 2.49 Å (6 O)", "other_H_Å": 2.002, "Bader_charge_e": 0.61}]}, "end_over_the_start_eV": {"r²SCAN": -0.15, "HSE06": -0.24, "DD-PBE0": -0.24, "HISS": -0.22, "HSE06, relaxed": -0.24}, "barrier_eV": {"r²SCAN": 0.47, "HSE06": 0.49, "DD-PBE0": 0.5, "HISS": 0.58, "HSE06, relaxed": 0.49}, "barrier's_range_across_methods": {"eV": 0.11, "percent_of_their_mean": 21}, "zero-point_change_eV": -0.05, "rates": {"100 °C": {"prefactor_THz": 26.0, "log10_of_the_rate_per_second": {"r²SCAN": 7.0, "HSE06": 6.8, "DD-PBE0": 6.6, "HISS": 5.6, "HSE06, relaxed": 6.8}, "range_in_decades": 1.4, "H's_rate_over_D's": 2.6}, "250 °C": {"prefactor_THz": 13.0, "log10_of_the_rate_per_second": {"r²SCAN": 8.5, "HSE06": 8.4, "DD-PBE0": 8.3, "HISS": 7.5, "HSE06, relaxed": 8.4}, "range_in_decades": 1.0, "H's_rate_over_D's": 2.2}, "400 °C": {"prefactor_THz": 8.2, "log10_of_the_rate_per_second": {"r²SCAN": 9.4, "HSE06": 9.3, "DD-PBE0": 9.1, "HISS": 8.6, "HSE06, relaxed": 9.2}, "range_in_decades": 0.8, "H's_rate_over_D's": 2.0}}}, {"hop": "H₂ moves to another place", "saddles_on_the_way": 1, "H_moves_Å": [3.04, 3.94], "film's_change": {"furthest_move": "O by 0.11 Å"}, "saddle": {"its_unstable_mode_moves_most": "H", "hydrogen": [{"nearest_O_Å": 2.078, "its_metals": "Zn at 2.08 Å (4 O)", "other_H_Å": 0.755, "Bader_charge_e": -0.01}, {"nearest_O_Å": 2.0, "its_metals": "Zn at 2.07 Å (4 O)", "other_H_Å": 0.755, "Bader_charge_e": 0.0}], "atoms_within_3.5_Å_of_the_moving_H_xyz": "H 0.00 0.00 0.00; H -0.48 -0.32 0.48; O -0.31 1.41 -1.38; Zn 1.15 -1.60 0.65; O 2.26 -0.33 -0.45; Zn -2.02 0.33 -1.22; In 1.73 1.72 -0.97; O -0.43 -1.84 1.91; O -2.70 -0.14 0.54; Zn -0.65 -0.10 2.96; O -1.29 1.70 2.57; O 2.49 -1.19 2.11", "imaginary_wavenumber_cm⁻¹": 260}, "end": {"hydrogen_is": "H₂", "hydrogen": [{"nearest_O_Å": 2.251, "other_H_Å": 0.752, "Bader_charge_e": 0.06}, {"nearest_O_Å": 2.616, "other_H_Å": 0.752, "Bader_charge_e": -0.07}]}, "end_over_the_start_eV": {"r²SCAN": 0.17, "HSE06": 0.16, "DD-PBE0": 0.15, "HISS": 0.13, "HSE06, relaxed": 0.16}, "barrier_eV": {"r²SCAN": 0.49, "HSE06": 0.46, "DD-PBE0": 0.46, "HISS": 0.47, "HSE06, relaxed": 0.46}, "barrier's_range_across_methods": {"eV": 0.03, "percent_of_their_mean": 6}, "zero-point_change_eV": 0.01, "rates": {"100 °C": {"prefactor_THz": 3.7, "log10_of_the_rate_per_second": {"r²SCAN": 6.0, "HSE06": 6.3, "DD-PBE0": 6.4, "HISS": 6.3, "HSE06, relaxed": 6.3}, "range_in_decades": 0.4, "H's_rate_over_D's": 1.3}, "250 °C": {"prefactor_THz": 4.1, "log10_of_the_rate_per_second": {"r²SCAN": 7.9, "HSE06": 8.2, "DD-PBE0": 8.2, "HISS": 8.1, "HSE06, relaxed": 8.2}, "range_in_decades": 0.3, "H's_rate_over_D's": 1.3}, "400 °C": {"prefactor_THz": 4.4, "log10_of_the_rate_per_second": {"r²SCAN": 9.0, "HSE06": 9.2, "DD-PBE0": 9.2, "HISS": 9.2, "HSE06, relaxed": 9.2}, "range_in_decades": 0.2, "H's_rate_over_D's": 1.3}}}]}], "note_on_the_runs": "A run of rough relaxations has up to four, with the time of all and the steps of the longest.", "run_times": ["rough r²SCAN relaxations of a search, in our DFT code, 27 runs (158 atoms): 83 to 516 s each on 8 vCPUs (AMD EPYC).", "rough r²SCAN bands, with their saddles and descents, in our DFT code, 51 runs (158 atoms): 101 to 2,131 s each on 8 vCPUs (AMD EPYC, Intel Xeon).", "r²SCAN saddle search and single point, in our DFT code, 3 runs (158 atoms): 253 to 289 s each on 8 vCPUs (AMD EPYC).", "single points in HSE06, DD-PBE0, HISS, with the search for lower states, in our DFT code, 6 runs (158 atoms): 42 to 54 s each on one H200.", "HSE06 saddle search and single point, in our DFT code, 3 runs (158 atoms): 31 to 37 s each on one H200.", "r²SCAN relaxation and single point, in our DFT code, 3 runs (158 atoms): 209 to 231 s each on 8 vCPUs (AMD EPYC).", "HSE06 relaxation and single point, in our DFT code, 3 runs (158 atoms): 26 to 29 s each on one H200.", "the whole cell's rough r²SCAN force constants, by finite differences, in our DFT code, 4 runs (158 atoms): 183 to 208 s each on one H200."]}